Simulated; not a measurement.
{"series": "added HBr (3 for each (1×1) cell), on bare (001) faces of the class: oxide", "what_changes": "the material, and with it the slab's cell and thickness", "about": "These values are gathered from the members' own records, and the series may have further members that aren't given here. A pair of members is compared in the methods that have both. The methods disagree on it if two put it in opposite orders, each by more than any stated margin, and it's otherwise too close to tell if one is within that margin. Signs are counted likewise. A percentage is null where the mean size is within the margin. Agreement between methods doesn't show that they're right.", "quantities": [{"quantity": "the mean energy of HBr(g) → HBr(surface, split or whole), in eV", "methods_and_checks": [{"for": ["a rearranged form of bare monoclinic HfO₂(001), at 11.4 per nm²", "a rearranged form of bare monoclinic ZrO₂(001), at 11.2 per nm²"], "about": "r²SCAN+rVV10, on the lowest structures that a search on learned potentials and DFT's relaxations found. A mean or a change counts from the starting surface. RPBE, rev-vdW-DF2 and HSE06 are single points on the r²SCAN+rVV10 structures and lattice, and of those only rev-vdW-DF2 has dispersion. The cell keeps the untreated lattice, so a modified layer can be strained. Energies have no zero-point, thermal or spin–orbit terms, and none is a barrier. These values haven't been checked against measurements. The starting surface is a rearranged form, which a search with nothing added found below the surface as it was first made."}, {"for": ["bare monoclinic WO₃(001), at 5.5 per nm²"], "about": "r²SCAN+rVV10, on the lowest structures that a search on learned potentials and DFT's relaxations found. A mean or a change counts from the starting surface. RPBE, rev-vdW-DF2 and HSE06 are single points on the r²SCAN+rVV10 structures and lattice, and of those only rev-vdW-DF2 has dispersion. The cell keeps the untreated lattice, so a modified layer can be strained. Energies have no zero-point, thermal or spin–orbit terms, and none is a barrier. These values haven't been checked against measurements."}], "members": [{"member": "a rearranged form of bare monoclinic HfO₂(001), at 11.4 per nm²", "note": "Back bonds broken in the cell: 10. Added atoms that lie beneath a neighbour, other than H on N, O or a halogen: 3. Atoms other than H, N, O, S and halogens that lie over 1.2 Å from the starting places that they best match: 2 Hf (up to 5.0 Å; 2 lifted by over 1.5 Å, and at most 4.2). Still whole: 0 of the 12 HBr. New bonds among the surface's own atoms: 3 Hf–O. Formed, and still on the surface: 2 H₂O (2 bonded to an atom of the surface).", "r²SCAN+rVV10": -1.27, "RPBE": -0.54, "rev-vdW-DF2": -1.08, "HSE06": -0.98}, {"member": "a rearranged form of bare monoclinic ZrO₂(001), at 11.2 per nm²", "note": "Back bonds broken in the cell: 10. Added atoms that lie beneath a neighbour, other than H on N, O or a halogen: 3. Atoms other than H, N, O, S and halogens that lie over 1.2 Å from the starting places that they best match: 2 Zr (up to 5.0 Å; 2 lifted by over 1.5 Å, and at most 4.3). Still whole: 0 of the 12 HBr. New bonds among the surface's own atoms: 3 Zr–O. Formed, and still on the surface: 2 H₂O (2 bonded to an atom of the surface).", "r²SCAN+rVV10": -1.26, "RPBE": -0.53, "rev-vdW-DF2": -1.07, "HSE06": -0.96}, {"member": "bare monoclinic WO₃(001), at 5.5 per nm²", "note": "The added atoms lie on the surface, and break none of its back bonds. Still whole: 0 of the 6 HBr. Formed, and still on the surface: 2 H₃O⁺.", "r²SCAN+rVV10": -0.9, "RPBE": -0.04, "rev-vdW-DF2": -0.77, "HSE06": -0.48}], "agreement": {"margin": 0.03, "all methods": {"on_each_member's_sign": {"agree": 3, "disagree": 0}, "on_each_pair's_order": {"agree": 2, "disagree": 0, "too_close_to_tell": 1}}, "RPBE against r²SCAN+rVV10": {"on_each_member's_sign": {"agree": 3, "disagree": 0}, "on_each_pair's_order": {"agree": 2, "disagree": 0, "too_close_to_tell": 1}, "mean_difference": 0.773, "mean_absolute_difference_as_percent_of_the_mean_size": 67.6, "mean_absolute_difference_in_changes_between_members_as_percent_of_their_mean_size": 35.1}, "rev-vdW-DF2 against r²SCAN+rVV10": {"on_each_member's_sign": {"agree": 3, "disagree": 0}, "on_each_pair's_order": {"agree": 2, "disagree": 0, "too_close_to_tell": 1}, "mean_difference": 0.17, "mean_absolute_difference_as_percent_of_the_mean_size": 14.9, "mean_absolute_difference_in_changes_between_members_as_percent_of_their_mean_size": 16.2}, "HSE06 against r²SCAN+rVV10": {"on_each_member's_sign": {"agree": 3, "disagree": 0}, "on_each_pair's_order": {"agree": 2, "disagree": 0, "too_close_to_tell": 1}, "mean_difference": 0.337, "mean_absolute_difference_as_percent_of_the_mean_size": 29.4, "mean_absolute_difference_in_changes_between_members_as_percent_of_their_mean_size": 35.1}}}, {"quantity": "the rise of the vacuum level over the slab's inside, in eV", "methods_and_checks": [{"for": ["a rearranged form of bare monoclinic HfO₂(001), at 11.4 per nm²", "a rearranged form of bare monoclinic ZrO₂(001), at 11.2 per nm²"], "about": "r²SCAN+rVV10, on the lowest structures that a search on learned potentials and DFT's relaxations found. A mean or a change counts from the starting surface. RPBE, rev-vdW-DF2 and HSE06 are single points on the r²SCAN+rVV10 structures and lattice, and of those only rev-vdW-DF2 has dispersion. The cell keeps the untreated lattice, so a modified layer can be strained. Energies have no zero-point, thermal or spin–orbit terms, and none is a barrier. These values haven't been checked against measurements. The starting surface is a rearranged form, which a search with nothing added found below the surface as it was first made. A rebuilt layer's shift of levels depends on the structure that its search ended in, which all the methods share. In 76 such layers a second search moved it by a mean 22% (0.24 eV) in r²SCAN+rVV10, and by up to 2 eV, with a change of sign. It moved 78 plain overlayers' shifts by a mean 4%, and seven of those by 0.05 to 0.5 eV."}, {"for": ["bare monoclinic WO₃(001), at 5.5 per nm²"], "about": "r²SCAN+rVV10, on the lowest structures that a search on learned potentials and DFT's relaxations found. A mean or a change counts from the starting surface. RPBE, rev-vdW-DF2 and HSE06 are single points on the r²SCAN+rVV10 structures and lattice, and of those only rev-vdW-DF2 has dispersion. The cell keeps the untreated lattice, so a modified layer can be strained. Energies have no zero-point, thermal or spin–orbit terms, and none is a barrier. These values haven't been checked against measurements."}], "members": [{"member": "a rearranged form of bare monoclinic HfO₂(001), at 11.4 per nm²", "r²SCAN+rVV10": 0.38, "RPBE": 0.43, "rev-vdW-DF2": 0.28, "HSE06": 0.39}, {"member": "a rearranged form of bare monoclinic ZrO₂(001), at 11.2 per nm²", "r²SCAN+rVV10": 0.47, "RPBE": 0.52, "rev-vdW-DF2": 0.36, "HSE06": 0.46}, {"member": "bare monoclinic WO₃(001), at 5.5 per nm²", "r²SCAN+rVV10": -0.19, "RPBE": -0.22, "rev-vdW-DF2": -0.31, "HSE06": -0.17}], "agreement": {"margin": 0.03, "all methods": {"on_each_member's_sign": {"agree": 3, "disagree": 0}, "on_each_pair's_order": {"agree": 3, "disagree": 0}}, "RPBE against r²SCAN+rVV10": {"on_each_member's_sign": {"agree": 3, "disagree": 0}, "on_each_pair's_order": {"agree": 3, "disagree": 0}, "mean_difference": 0.0233, "mean_absolute_difference_as_percent_of_the_mean_size": 12.5, "mean_absolute_difference_in_changes_between_members_as_percent_of_their_mean_size": 12.1}, "rev-vdW-DF2 against r²SCAN+rVV10": {"on_each_member's_sign": {"agree": 3, "disagree": 0}, "on_each_pair's_order": {"agree": 3, "disagree": 0}, "mean_difference": -0.11, "mean_absolute_difference_as_percent_of_the_mean_size": 31.7, "mean_absolute_difference_in_changes_between_members_as_percent_of_their_mean_size": 3.0}, "HSE06 against r²SCAN+rVV10": {"on_each_member's_sign": {"agree": 3, "disagree": 0}, "on_each_pair's_order": {"agree": 3, "disagree": 0}, "mean_difference": 0.00667, "mean_absolute_difference_as_percent_of_the_mean_size": 3.8, "mean_absolute_difference_in_changes_between_members_as_percent_of_their_mean_size": 4.5}}}]}